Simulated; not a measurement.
{"material": "P6₃/mmc NiSb(0001) on Fm-3m CeO₂(111)", "family": "metals on semiconductors and insulators", "design": {"substrate": "CeO2", "film": "NiSb", "fit": 1}, "method": "One abrupt interface between two stoichiometric slabs in vacuum, at 0 K, with the film strained to the substrate. Indices are on the axes of each space group's standard setting. Each crystal was relaxed beforehand in r²SCAN+rVV10 in VASP. The learned potential PET-MAD ranked its faces and endings, and with D3 chose the arrangement, and but for magnetic metals and some other magnets set the film's thinning and inner displacements and each slab's far face, which DFT holds as they are. r²SCAN+rVV10 in our DFT code (PAW, 480 eV, dipole correction) relaxed up to 6 Å on each side of the interface, and the same atoms of each slab alone, for up to three pairs of endings. The values are those of the pair with the highest work of separation less the cost of its two cuts, which is the potential's less what the bare slabs gain in DFT. Band edges are those of the unstrained bulk crystals in HSE06, plus any spin–orbit shift from r²SCAN in VASP, lined up by the atoms' potentials in each slab's middle, and followed to the interface along any field there.", "check_against_measurements": {"summary": "The barriers were compared with published measurements on 249 pairs, whatever face was measured and with a pair's two barriers related by its measured gap, and were 0.45 eV off for electrons and 0.53 for holes (root mean square), with the largest misses on wide gaps. Their differences between two substrates under one metal beat predicting none, though for electrons only narrowly without the gaps of over 5 eV, but those between two metals on one substrate didn't: they were 0.44 eV off against 0.38, though 70% of those measured at 0.2 eV or more had the right sign. The works were compared with those of 62 pairs, mostly from liquid drops on ceramics or glass and then raised by 28% (the median by which the solid metals' calculated surface energies exceed their liquids' measured surface tensions), and were 0.76 J/m² too high on average, most of all on nitrides, SiC and diamond, and their differences were worse than predicting none (1.04 against 0.54 J/m²). The dipole is unchecked. Where two metals' barriers were calculated to differ by 0.65 eV or more, the measured difference was typically a third of that, so a ranking of metals is the calculation's, and may not hold in real contacts. The 25 electron barriers that were calculated at 0.6 eV or less, with 1.5 eV or more for holes, were 0.5 eV too low on average. About a fifth of the library was added after this comparison: most of its magnets, ordered alloys and semimetals, every crystal of over 24 atoms, and those with Pr, Nd or a noble gas. Eleven electron barriers with those metals, seven of them Cr's, were then 0.77 eV off, or 0.43 without Cr on BN, which was 2.2 eV too low. Three more were stopped unfinished.", "properties": {"electron barrier": {"bar": "missed, with an error in a change of substrate of 0.63 eV, against a bar of 0.40 and 1.31 for predicting no change", "least_change_taken_as_resolved": "0.65 eV"}, "hole barrier": {"bar": "missed, with an error in a change of substrate of 0.80 eV, against a bar of 0.40 and 1.71 for predicting no change", "least_change_taken_as_resolved": "0.8 eV"}}, "failed": {"a barrier's change between two metals on one substrate": "an error of 0.44 eV, against a bar of 0.40 and 0.38 for predicting no change", "work of separation": "an error in a change of 1.04 J/m², against a bar of 0.45 and 0.54 for predicting no change"}}, "known_limit": "Against measurements of liquid metals on crystals with a gap, this method's works of separation did worse than predicting no change. They are those of ideal, clean faces, and can be many times the measured ones, above all on diamond, SiC and nitrides.", "warnings": ["Nothing tests how far the two crystals would react in time, or whether this interface could be grown. Other faces, endings or oxygen contents can give very different values."], "substrate": {"formula": "CeO2", "space_group": "Fm-3m", "lattice_lengths_A": [5.422, 5.422, 5.422], "face": "(111)", "cells_in_the_ending": 1, "outer_planes_before_relaxing": "O, Ce at 0.8 Å, O at 1.6 Å", "on_the_relaxed_bare_face": "each element's outermost atom lies at a depth of 0.0 Å for O and 0.8 Å for Ce", "hse06_gap_eV": 3.48, "r2scan_rvv10_gap_without_spin_orbit_coupling_eV": 2.23, "spin_orbit_coupling_included": true, "bare_ionisation_energy_eV": 7.21, "bare_electron_affinity_eV": 3.74}, "film": {"formula": "NiSb", "space_group": "P6_3/mmc", "lattice_lengths_A": [3.915, 3.915, 5.102], "face": "(0001)", "cells_in_the_ending": 1, "outer_planes_before_relaxing": "Ni, Sb at 1.3 Å, Ni at 2.6 Å", "on_the_relaxed_bare_face": "each element's outermost atom lies at a depth of 0.0 Å for Ni and 1.0 Å for Sb", "note": "The lattice lengths are the unstrained crystal's, and the bare levels the strained film's.", "bare_work_function_eV": 4.52}, "fit": "1 cell of NiSb(0001) on 1 of CeO₂(111), with [1-210] along [10-1], in 12.7 Å² and 28 atoms; the film is strained by −2.1% and −2.1% in the plane and +2.4% along its normal", "values": {"electron_barrier_eV": 0.71, "hole_barrier_eV": 2.76, "work_of_separation_J_per_m2": 2.56, "shortest_distance_across_A": 1.82, "interface_dipole_eV": 0.07}, "standard_errors": {}, "definitions": {"electron_barrier_eV": "The substrate's conduction edge less the Fermi level.", "hole_barrier_eV": "The Fermi level less the substrate's valence edge.", "work_of_separation_J_per_m2": "The energy to part the interface into two relaxed slabs, with the film still strained.", "shortest_distance_across_A": "The shortest distance between an atom of the substrate and one of the film.", "interface_dipole_eV": "How far joining raises the film's levels against the substrate's, from where a common vacuum level puts them."}, "search": ["the learned potential PET-MAD, with D3's dispersion, relaxed 32 placings of 2 pairs of endings, and has a work of separation of 2.83 J/m² for this one", "CeO₂ ends, before relaxing and in one cell of its face, in O, Ce at 0.8 Å, O at 1.6 Å", "NiSb ends, before relaxing and in one cell of its face, in Ni, Sb at 1.3 Å, Ni at 2.6 Å"], "other_endings": [], "bonding": "shortest distance across 1.82 Å (Ni–O, the film's atom first); contacts within 1.17 times their covalent radii and 0.7 Å of both atoms' shortest: Ni–O 7.9 per nm² at 1.82 Å, Sb–Ce 7.9 per nm² at 3.79 Å", "structure": {"cell_A": [[3.834, 0.0, 0.0], [-1.917, 3.32, 0.0], [0.0, 0.0, 44.8]], "symbols": "O Ce O O Ce O O Ce O O Ce O O Ce O O Ce O Sb Ni Sb Ni Sb Ni Sb Ni Sb Ni", "substrate_atoms": 18, "positions_from_the_learned_potential_A": [[0.0, 0.0, 7.15], [1.92, 1.11, 7.9], [0.0, 2.21, 8.7], [1.92, 1.11, 10.22], [-0.0, 2.22, 11.02], [1.92, 3.32, 11.79], [0.0, 2.21, 13.36], [0.0, 0.0, 14.14], [1.92, 1.11, 14.92], [0.0, 0.0, 16.49], [1.92, 1.11, 17.27], [0.0, 2.21, 18.05], [1.92, 1.11, 19.64], [-0.0, 2.21, 20.38], [0.0, 0.0, 21.22], [-0.0, 2.21, 22.76], [3.83, 0.0, 23.48], [1.92, 1.11, 24.36], [1.91, 3.32, 37.65], [1.91, 1.11, 36.36], [-0.01, 2.21, 35.15], [1.9, 1.11, 33.79], [1.9, 3.32, 32.52], [1.9, 1.1, 31.21], [-0.01, 2.21, 29.93], [1.9, 1.1, 28.64], [1.91, 3.32, 27.29], [1.91, 1.1, 26.18]], "relaxed_positions_A": [[0.0, 0.0, 7.15], [1.92, 1.11, 7.9], [0.0, 2.21, 8.7], [1.92, 1.11, 10.22], [-0.0, 2.22, 11.02], [1.92, 3.32, 11.79], [0.0, 2.21, 13.36], [0.0, 0.0, 14.14], [1.92, 1.11, 14.92], [0.0, 0.0, 16.49], [1.92, 1.11, 17.27], [0.0, 2.21, 18.05], [1.92, 1.11, 19.63], [-0.0, 2.21, 20.39], [-0.0, -0.0, 21.22], [-0.0, 2.21, 22.77], [3.83, -0.0, 23.5], [1.91, 1.11, 24.34], [1.91, 3.32, 37.69], [1.91, 1.11, 36.4], [-0.01, 2.21, 35.19], [1.91, 1.1, 33.83], [1.91, 3.32, 32.55], [1.91, 1.1, 31.25], [-0.01, 2.21, 29.95], [1.91, 1.11, 28.65], [1.92, 3.32, 27.3], [1.92, 1.1, 26.16]], "largest_force_eV_per_A": 0.008}, "run_times": ["structure search with the learned potential PET-MAD and D3 (28 atoms): 89 s on 16 vCPUs (AMD EPYC).", "r²SCAN+rVV10 potentials and edges of a bulk crystal in our DFT code (3 atoms): 14 s on 16 vCPUs (AMD EPYC).", "HSE06 band edges of a bulk crystal in our DFT code (3 atoms): 74 s on 16 vCPUs (AMD EPYC).", "r²SCAN+rVV10 relaxation of a slab in our DFT code, 2 runs (18 to 28 atoms): 86 to 537 s each on 16 vCPUs (AMD EPYC).", "r²SCAN+rVV10 single point of a slab in our DFT code, 2 runs (18 to 28 atoms): 68 to 377 s each on 16 vCPUs (AMD EPYC).", "r²SCAN+rVV10 relaxation of a slab in our DFT code (10 atoms): 40 s on 16 vCPUs (AMD EPYC).", "r²SCAN+rVV10 single point of a slab in our DFT code (10 atoms): 17 s on 16 vCPUs (AMD EPYC)."]}